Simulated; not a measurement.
{"material": "Pm-3m K₃OI(100) on I4/mmm Ca₄Bi₂O(001)", "family": "junctions of semiconductors and insulators", "design": {"substrate": "Ca4Bi2O", "film": "K3OI", "fit": 1}, "method": "One abrupt interface between two stoichiometric slabs in vacuum, at 0 K, with the film strained to the substrate. Indices are on the axes of each space group's standard setting. Each crystal was relaxed beforehand in r²SCAN+rVV10 in VASP. The learned potential PET-MAD ranked its faces and endings, and with D3 chose the arrangement, and but for magnetic metals and some other magnets set the film's thinning and inner displacements and each slab's far face, which DFT holds as they are. r²SCAN+rVV10 in our DFT code (PAW, 480 eV, dipole correction) relaxed up to 6 Å on each side of the interface, and the same atoms of each slab alone, for up to three pairs of endings. The values are those of the pair with the highest work of separation less the cost of its two cuts, which is the potential's less what the bare slabs gain in DFT. Band edges are those of the unstrained bulk crystals in HSE06, plus any spin–orbit shift from r²SCAN in VASP, lined up by the atoms' potentials in each slab's middle, and followed to the interface along any field there.", "check_against_measurements": {"summary": "The valence offsets were compared with published measurements on 103 pairs, whatever face was measured, and the conduction offsets on 40, many of them derived from measured gaps. They were 0.91 and 0.93 eV off (root mean square). Half of the valence offsets were within 0.38 eV, but 19 missed by over 1 eV, and the worst by 3.9 eV. Sorted afterwards, those with a face that is said to be made neutral by a partly filled plane, or with a warning of a field, did no better than predicting no change, and those with a gap of over 6 eV were about 1.2 eV off. The work and the dipole are unchecked. About a fifth of the library was added after this comparison: most of its magnets, ordered alloys and semimetals, every crystal of over 24 atoms, and those with Pr, Nd or a noble gas.", "properties": {"valence offset": {"bar": "missed, with a mean error in a change of 0.92 eV, against a bar of 0.35 and 1.76 for predicting no change", "least_change_taken_as_resolved": "0.95 eV"}, "conduction offset": {"bar": "missed, with a mean error in a change of 0.70 eV, against a bar of 0.35 and 1.42 for predicting no change", "least_change_taken_as_resolved": "0.95 eV"}}}, "known_limit": "Our DFT code often warns that a k-mesh, which is shifted off Γ, lacks the crystal's symmetry. For 107 bulk crystals with that warning, the HSE06 gaps were within 0.1 eV of VASP's. Its effect on the slabs is untested.", "warnings": ["Nothing tests how far the two crystals would react in time, or whether this interface could be grown. Other faces, endings or oxygen contents can give very different values."], "caution": "Some of these results are doubtful; see the notes after them.", "substrate": {"formula": "Ca4Bi2O", "space_group": "I4/mmm", "lattice_lengths_A": [4.722, 4.722, 16.466], "face": "(001)", "cells_in_the_ending": 1, "outer_planes_before_relaxing": "Ca, Bi at 0.4 Å, Ca₂O at 2.7 Å", "on_the_relaxed_bare_face": "each element's outermost atom lies at a depth of 0.0 Å for Ca, 0.2 Å for Bi and 2.5 Å for O", "hse06_gap_eV": 0.92, "r2scan_rvv10_gap_without_spin_orbit_coupling_eV": 1.15, "spin_orbit_coupling_included": true, "bare_ionisation_energy_eV": 3.53, "bare_electron_affinity_eV": 2.6}, "film": {"formula": "K3OI", "space_group": "Pm-3m", "lattice_lengths_A": [5.258, 5.258, 5.258], "face": "(100)", "cells_in_the_ending": 1, "outer_planes_before_relaxing": "K₂O, KI at 2.6 Å", "on_the_relaxed_bare_face": "each element's outermost atom lies at a depth of 0.0 Å for K, 0.1 Å for O and 2.6 Å for I", "note": "The lattice lengths are the unstrained crystal's, and the bare levels the strained film's.", "hse06_gap_eV": 2.36, "r2scan_rvv10_gap_without_spin_orbit_coupling_eV": 1.57, "spin_orbit_coupling_included": true, "bare_ionisation_energy_eV": 3.32, "bare_electron_affinity_eV": 0.96}, "fit": "4 cells of K₃OI(100) on 5 of Ca₄Bi₂O(001), with [001] along [2-10], in 111.5 Å² and 185 atoms; the film is strained by +0.4% and +0.4% in the plane and +0.0% along its normal", "values": {"valence_offset_eV": -2.91, "conduction_offset_eV": -1.48, "work_of_separation_J_per_m2": 0.93, "shortest_distance_across_A": 2.18, "interface_dipole_eV": -3.12, "alignment": "a broken gap (type III), with the lower conduction edge in K₃OI and the higher valence edge in Ca₄Bi₂O"}, "standard_errors": {"valence_offset_eV": 0.2, "conduction_offset_eV": 0.2, "interface_dipole_eV": 0.2}, "definitions": {"valence_offset_eV": "The film's valence edge less the substrate's.", "conduction_offset_eV": "The film's conduction edge less the substrate's.", "work_of_separation_J_per_m2": "The energy to part the interface into two relaxed slabs, with the film still strained.", "shortest_distance_across_A": "The shortest distance between an atom of the substrate and one of the film.", "interface_dipole_eV": "How far joining raises the film's levels against the substrate's, from where a common vacuum level puts them.", "standard_errors": "Rough allowances for tied endings, a field in a slab, charge in r²SCAN's bands or a semimetal's gap on the k-mesh. They aren't statistical, and leave out the method's own error."}, "search": ["the learned potential PET-MAD, with D3's dispersion, relaxed 32 placings of 2 pairs of endings, and has a work of separation of 1.03 J/m² for this one", "Ca₄Bi₂O ends, before relaxing and in one cell of its face, in Ca, Bi at 0.4 Å, Ca₂O at 2.7 Å", "K₃OI ends, before relaxing and in one cell of its face, in K₂O, KI at 2.6 Å"], "other_endings": ["in the same DFT with K₃OI ending in KI, K₂O at 2.6 Å, which ranks 0.69 J/m² behind: valence offset −0.76 eV, conduction offset +0.67 eV, dipole −0.61 eV and work of separation 0.24 J/m², with a bare ionisation energy of 3.67 eV for K₃OI and I–Ca nearest across (its joined cell's furthest atom, of I, moved 0.32 Å)"], "bonding": "shortest distance across 2.18 Å (O–Ca, the film's atom first); contacts within 1.17 times their covalent radii and 0.7 Å of both atoms' shortest: O–Ca 3.6 per nm² at 2.18–2.19 Å, K–Bi 7.2 per nm² at 3.36–3.77 Å", "structure": {"cell_A": [[4.722, 9.444, 0.0], [-9.444, 4.722, 0.0], [0.0, 0.0, 56.0]], "symbols": "Ca Bi Ca Ca O Bi Ca Ca Bi Ca Ca O Bi Ca Ca Bi Ca Ca O Bi Ca Ca Bi Ca Ca O Bi Ca Ca Bi Ca Ca O Bi Ca Ca Bi Ca Ca O Bi Ca Ca Bi Ca Ca O Bi Ca Ca Bi Ca Ca O Bi Ca Ca Bi Ca Ca O Bi Ca Ca Bi Ca Ca O Bi Ca Ca Bi Ca Ca O Bi Ca Ca Bi Ca Ca O Bi Ca Ca Bi Ca Ca O Bi Ca Ca Bi Ca Ca O Bi Ca Ca Bi Ca Ca O Bi Ca K I K K O K I K K O K I K K O K I K K O K I K K O K I K K O K I K K O K I K K O K I K K O K I K K O K I K K O K I K K O K I K K O K I K K O K I K K O K I K K O", "substrate_atoms": 105, "positions_from_the_learned_potential_A": [[-4.72, 4.72, 6.66], [-2.37, 7.08, 6.8], [-2.36, 4.72, 9.18], [-4.72, 7.08, 9.18], [-4.72, 4.72, 9.12], [-2.36, 7.08, 11.5], [-4.72, 4.72, 11.87], [-2.36, 7.08, 14.73], [-4.72, 4.72, 15.1], [-4.72, 7.08, 17.42], [-2.36, 4.72, 17.42], [-2.36, 7.08, 17.42], [-4.72, 4.72, 19.74], [-2.36, 7.08, 20.11], [-4.72, 4.72, 22.96], [-2.36, 7.08, 23.34], [-2.36, 4.72, 25.63], [-4.74, 7.05, 25.68], [-4.75, 4.73, 25.39], [-2.3, 7.0, 27.94], [0.01, 9.45, 27.89], [-4.72, 9.44, 6.66], [-2.37, 11.8, 6.8], [-2.36, 9.44, 9.18], [-4.72, 11.8, 9.18], [-4.72, 9.44, 9.12], [-2.36, 11.8, 11.5], [-4.72, 9.44, 11.87], [-2.36, 11.8, 14.73], [-4.72, 9.44, 15.1], [-4.72, 11.8, 17.42], [-2.36, 9.44, 17.42], [-2.36, 11.8, 17.42], [-4.72, 9.44, 19.74], [-2.36, 11.8, 20.11], [-4.72, 9.44, 22.96], [-2.36, 11.8, 23.34], [-2.43, 9.42, 25.56], [-4.72, 11.81, 25.63], [-4.73, 9.41, 25.39], [-2.45, 11.75, 27.93], [-4.93, 4.31, 28.82], [4.72, 9.44, 6.66], [-7.09, 7.08, 6.8], [-7.09, 4.72, 9.18], [-0.0, 2.36, 9.18], [4.72, 9.44, 9.12], [-7.08, 7.08, 11.5], [0.0, 0.0, 11.87], [-7.08, 7.08, 14.73], [0.0, 0.0, 15.1], [-0.0, 2.36, 17.42], [-7.08, 4.72, 17.42], [-7.08, 7.08, 17.42], [0.0, 0.0, 19.74], [-7.08, 7.08, 20.11], [0.0, 0.0, 22.96], [-7.08, 7.08, 23.34], [-7.12, 4.74, 25.67], [0.02, 2.4, 25.67], [0.01, 0.03, 25.39], [-7.07, 7.08, 28.28], [-4.31, 9.24, 28.81], [-0.0, 4.72, 6.66], [2.36, 7.08, 6.8], [2.36, 4.72, 9.18], [-0.0, 7.08, 9.18], [-0.0, 4.72, 9.12], [2.36, 7.08, 11.5], [-0.0, 4.72, 11.87], [2.36, 7.08, 14.73], [-0.0, 4.72, 15.1], [0.0, 7.08, 17.42], [2.36, 4.72, 17.42], [2.36, 7.08, 17.42], [-0.0, 4.72, 19.74], [2.36, 7.08, 20.11], [-0.0, 4.72, 22.96], [2.36, 7.08, 23.34], [-7.05, 9.42, 25.67], [0.02, 7.01, 25.56], [0.03, 4.71, 25.39], [2.45, 7.15, 27.94], [-0.4, 0.2, 28.81], [-0.0, 9.44, 6.66], [-2.37, 2.36, 6.8], [2.36, 9.44, 9.18], [-0.0, 11.8, 9.18], [-0.0, 9.44, 9.12], [-2.36, 2.36, 11.5], [-0.0, 9.44, 11.87], [-2.36, 2.36, 14.73], [-0.0, 9.44, 15.1], [-4.72, 2.36, 17.42], [2.36, 9.44, 17.42], [-2.36, 2.36, 17.42], [-0.0, 9.44, 19.74], [-2.36, 2.36, 20.11], [-0.0, 9.44, 22.96], [-2.36, 2.36, 23.34], [2.43, 9.47, 25.56], [-4.74, 2.44, 25.56], [0.0, 9.44, 25.64], [-2.42, 2.44, 27.94], [0.21, 5.13, 28.81], [-3.53, 8.27, 49.34], [-7.08, 7.09, 49.24], [-5.88, 9.45, 46.76], [-4.72, 5.91, 46.76], [-3.53, 8.27, 46.82], [-3.53, 8.27, 44.17], [-7.08, 7.09, 44.17], [-5.89, 9.45, 41.54], [-4.71, 5.91, 41.54], [-3.53, 8.27, 41.54], [-3.53, 8.27, 38.91], [-7.08, 7.09, 38.91], [-5.89, 9.45, 36.28], [-4.71, 5.91, 36.28], [-3.53, 8.27, 36.28], [-3.64, 8.5, 33.7], [-7.07, 7.09, 33.71], [-6.46, 9.56, 31.14], [-4.62, 6.49, 31.12], [-3.94, 8.96, 30.92], [-5.89, 3.54, 49.34], [-4.71, 11.81, 49.24], [-8.24, 4.73, 46.76], [-2.36, 10.63, 46.76], [-5.89, 3.55, 46.82], [-5.89, 3.55, 44.17], [-4.71, 11.81, 44.17], [-8.26, 4.73, 41.54], [-2.35, 10.63, 41.54], [-5.89, 3.55, 41.54], [-5.89, 3.55, 38.91], [-4.71, 11.81, 38.91], [-8.26, 4.73, 36.28], [-2.35, 10.63, 36.28], [-5.89, 3.55, 36.28], [-5.68, 3.66, 33.71], [-4.71, 11.81, 33.73], [-7.68, 4.64, 31.14], [-2.28, 10.87, 31.18], [-5.21, 3.95, 30.93], [1.19, 5.9, 49.34], [-2.35, 4.73, 49.24], [-1.16, 7.09, 46.76], [0.0, 3.55, 46.76], [1.19, 5.91, 46.82], [1.19, 5.91, 44.17], [-2.35, 4.73, 44.17], [-1.17, 7.09, 41.54], [0.01, 3.55, 41.54], [1.19, 5.91, 41.54], [1.19, 5.91, 38.91], [-2.35, 4.73, 38.91], [-1.17, 7.09, 36.28], [0.01, 3.55, 36.28], [1.19, 5.91, 36.28], [0.96, 5.79, 33.7], [-2.36, 4.73, 33.73], [-1.41, 7.16, 31.19], [-0.07, 2.96, 31.11], [0.49, 5.5, 30.92], [-1.17, 1.18, 49.34], [0.01, 9.45, 49.24], [-3.52, 2.37, 46.76], [2.37, 8.27, 46.76], [-1.17, 1.19, 46.82], [-1.17, 1.19, 44.17], [0.01, 9.45, 44.17], [-3.53, 2.37, 41.54], [2.37, 8.27, 41.54], [-1.17, 1.19, 41.54], [-1.17, 1.19, 38.91], [0.01, 9.45, 38.91], [-3.53, 2.37, 36.28], [2.37, 8.27, 36.28], [-1.17, 1.19, 36.28], [-1.06, 0.97, 33.72], [0.01, 9.45, 33.59], [-3.29, 2.3, 31.2], [2.3, 8.04, 31.2], [-0.76, 0.49, 30.92]], "relaxed_positions_A": [[-4.72, 4.72, 6.66], [-2.37, 7.08, 6.8], [-2.36, 4.72, 9.18], [-4.72, 7.08, 9.18], [-4.72, 4.72, 9.12], [-2.36, 7.08, 11.5], [-4.72, 4.72, 11.87], [-2.36, 7.08, 14.73], [-4.72, 4.72, 15.1], [-4.72, 7.08, 17.42], [-2.36, 4.72, 17.42], [-2.36, 7.08, 17.42], [-4.72, 4.72, 19.74], [-2.36, 7.08, 20.11], [-4.72, 4.72, 22.96], [-2.36, 7.08, 23.34], [-2.36, 4.72, 25.62], [-4.74, 7.05, 25.67], [-4.75, 4.73, 25.4], [-2.29, 6.99, 27.94], [0.0, 9.44, 27.88], [-4.72, 9.44, 6.66], [-2.37, 11.8, 6.8], [-2.36, 9.44, 9.18], [-4.72, 11.8, 9.18], [-4.72, 9.44, 9.12], [-2.36, 11.8, 11.5], [-4.72, 9.44, 11.87], [-2.36, 11.8, 14.73], [-4.72, 9.44, 15.1], [-4.72, 11.8, 17.42], [-2.36, 9.44, 17.42], [-2.36, 11.8, 17.42], [-4.72, 9.44, 19.74], [-2.36, 11.8, 20.11], [-4.72, 9.44, 22.96], [-2.36, 11.8, 23.34], [-2.43, 9.42, 25.55], [-4.72, 11.8, 25.62], [-4.73, 9.42, 25.4], [-2.45, 11.74, 27.94], [-4.94, 4.28, 28.83], [4.72, 9.44, 6.66], [-7.09, 7.08, 6.8], [-7.09, 4.72, 9.18], [-0.0, 2.36, 9.18], [4.72, 9.44, 9.12], [-7.08, 7.08, 11.5], [0.0, 0.0, 11.87], [-7.08, 7.08, 14.73], [0.0, 0.0, 15.1], [0.0, 2.36, 17.42], [-7.08, 4.72, 17.42], [-7.08, 7.08, 17.42], [0.0, 0.0, 19.74], [-7.08, 7.08, 20.11], [0.0, 0.0, 22.96], [-7.08, 7.08, 23.34], [-7.12, 4.74, 25.67], [0.02, 2.4, 25.67], [0.01, 0.03, 25.4], [-7.08, 7.08, 28.29], [-4.27, 9.23, 28.83], [-0.0, 4.72, 6.66], [2.36, 7.08, 6.8], [2.36, 4.72, 9.18], [-0.0, 7.08, 9.18], [-0.0, 4.72, 9.12], [2.36, 7.08, 11.5], [0.0, 4.72, 11.87], [2.36, 7.08, 14.73], [0.0, 4.72, 15.1], [0.0, 7.08, 17.42], [2.36, 4.72, 17.42], [2.36, 7.08, 17.42], [0.0, 4.72, 19.74], [2.36, 7.08, 20.11], [0.0, 4.72, 22.96], [2.36, 7.08, 23.34], [-7.04, 9.42, 25.67], [0.03, 7.01, 25.55], [0.03, 4.71, 25.4], [2.46, 7.15, 27.94], [-0.44, 0.22, 28.83], [-0.0, 9.44, 6.66], [-2.37, 2.36, 6.8], [2.36, 9.44, 9.18], [-0.0, 11.8, 9.18], [-0.0, 9.44, 9.12], [-2.36, 2.36, 11.5], [0.0, 9.44, 11.87], [-2.36, 2.36, 14.73], [0.0, 9.44, 15.1], [-4.72, 2.36, 17.42], [2.36, 9.44, 17.42], [-2.36, 2.36, 17.42], [0.0, 9.44, 19.74], [-2.36, 2.36, 20.11], [0.0, 9.44, 22.96], [-2.36, 2.36, 23.34], [2.43, 9.47, 25.55], [-4.75, 2.43, 25.55], [0.0, 9.44, 25.64], [-2.43, 2.45, 27.94], [0.22, 5.17, 28.84], [-3.53, 8.26, 49.34], [-7.08, 7.09, 49.25], [-5.89, 9.45, 46.76], [-4.72, 5.91, 46.76], [-3.53, 8.27, 46.82], [-3.54, 8.27, 44.17], [-7.08, 7.09, 44.17], [-5.9, 9.45, 41.54], [-4.72, 5.91, 41.54], [-3.54, 8.27, 41.54], [-3.54, 8.27, 38.91], [-7.08, 7.09, 38.91], [-5.9, 9.45, 36.28], [-4.72, 5.91, 36.28], [-3.54, 8.27, 36.28], [-3.66, 8.49, 33.67], [-7.08, 7.09, 33.77], [-6.47, 9.54, 31.08], [-4.63, 6.48, 31.07], [-3.94, 8.96, 30.98], [-5.89, 3.54, 49.34], [-4.72, 11.81, 49.25], [-8.25, 4.73, 46.76], [-2.36, 10.63, 46.76], [-5.89, 3.55, 46.82], [-5.9, 3.55, 44.17], [-4.72, 11.81, 44.17], [-8.26, 4.73, 41.54], [-2.36, 10.63, 41.54], [-5.9, 3.55, 41.54], [-5.9, 3.55, 38.91], [-4.72, 11.81, 38.91], [-8.26, 4.73, 36.28], [-2.36, 10.63, 36.28], [-5.9, 3.55, 36.28], [-5.68, 3.67, 33.67], [-4.72, 11.81, 33.79], [-7.68, 4.64, 31.08], [-2.27, 10.88, 31.18], [-5.21, 3.94, 30.98], [1.19, 5.9, 49.34], [-2.36, 4.73, 49.25], [-1.16, 7.09, 46.76], [0.0, 3.55, 46.76], [1.19, 5.91, 46.82], [1.19, 5.91, 44.17], [-2.36, 4.73, 44.17], [-1.18, 7.09, 41.54], [0.01, 3.55, 41.54], [1.19, 5.91, 41.54], [1.19, 5.91, 38.91], [-2.36, 4.73, 38.91], [-1.18, 7.09, 36.28], [0.01, 3.55, 36.28], [1.19, 5.91, 36.28], [0.97, 5.78, 33.67], [-2.36, 4.73, 33.8], [-1.43, 7.17, 31.18], [-0.07, 2.96, 31.07], [0.49, 5.5, 30.98], [-1.17, 1.18, 49.34], [0.01, 9.45, 49.25], [-3.53, 2.37, 46.76], [2.36, 8.27, 46.76], [-1.17, 1.18, 46.82], [-1.18, 1.19, 44.17], [0.01, 9.45, 44.17], [-3.54, 2.37, 41.54], [2.37, 8.27, 41.54], [-1.18, 1.19, 41.54], [-1.18, 1.19, 38.91], [0.01, 9.45, 38.91], [-3.54, 2.37, 36.28], [2.37, 8.27, 36.28], [-1.18, 1.19, 36.28], [-1.05, 0.97, 33.68], [0.01, 9.45, 33.68], [-3.28, 2.29, 31.18], [2.28, 8.02, 31.18], [-0.78, 0.49, 30.98]], "largest_force_eV_per_A": 0.015}, "notes_on_the_results": {"warnings": ["In r²SCAN's narrower gaps the two crystals' bands overlap, so charge that passes between them may make the offsets too small."]}, "run_times": ["structure search with the learned potential PET-MAD and D3 (185 atoms): 202 s on 16 vCPUs (AMD EPYC).", "r²SCAN+rVV10 potentials and edges of a bulk crystal in our DFT code, 2 runs (5 to 7 atoms): 9 s each on 16 vCPUs (AMD EPYC, Intel Xeon).", "HSE06 band edges of a bulk crystal in our DFT code, 2 runs (5 to 7 atoms): 7 to 16 s each on 16 vCPUs (AMD EPYC, Intel Xeon).", "r²SCAN+rVV10 relaxation of a slab in our DFT code, 5 runs (80 to 185 atoms): 42 to 1,363 s each on 16 vCPUs (Intel Xeon).", "r²SCAN+rVV10 single point of a slab in our DFT code, 5 runs (80 to 185 atoms): 30 to 510 s each on 16 vCPUs (Intel Xeon)."]}